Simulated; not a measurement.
{"formula": "BaLa5Zn6", "space_group": "Cmmm", "property": "plasma frequency and Fermi velocity", "method": {"name": "r²SCAN", "program": "The DFT code and BoltzTraP2 26.3.1", "known_error": "In our tests on 28 metals, its plasma frequencies missed the measured ones by 13% in the median and were mostly too high, most of all in the magnets Fe and FeSn, at 1.7 and 2.6 times the measured."}, "notes": ["The sums over the Fermi surface are at 300 K, without spin–orbit coupling. The plasma frequency is Drude's, unscreened. All electrons are taken to have one mean free path λ, which isn't calculated. Correlations that make electrons heavier are left out.", "These are the figures of the magnetic order that is given, and can change much with that order."], "caution": "Some of these results are doubtful; see the notes after them.", "values": {"plasma_frequency_eV": 3.58, "rms_fermi_velocity_1e5_m_per_s": 3.9, "resistivity_times_mean_free_path_1e-16_ohm_m2": 17.2, "lowest_plasma_frequency_eV": 3.34, "highest_plasma_frequency_eV": 3.83, "resistivity_times_mean_free_path_along_best_axis_1e-16_ohm_m2": 15.7, "resistivity_times_mean_free_path_along_worst_axis_1e-16_ohm_m2": 18.9, "spin_polarisation_of_current_percent": 2}, "structure": {"cell": {"a": 5.364, "b": 16.167, "c": 7.578}, "sites": [["Ba", "2a", 0, 0, 0], ["La", "2d", 0, 0, 0.5], ["La", "4i", 0, 0.336, 0], ["La", "4j", 0, 0.3347, 0.5], ["Zn", "4l", 0, 0.5, 0.2703], ["Zn", "8n", 0, 0.1751, 0.2538]], "relaxed_in": "r²SCAN", "starting_structure": "a guess, made by putting other elements into a known structure and scaling its cell"}, "ground_state": {"method": "r²SCAN", "program": "dft", "energy_above_hull_meV_per_atom": 41, "magnetic_order": "ferromagnetic", "kind_of_order_is_decided_in_this_method": false}, "notes_on_the_results": {"notes": ["The plasma frequency is 3.83 eV along a, 3.55 along b and 3.34 along c, with a root mean square of 3.58.", "The resistivity times λ is 15.7 × 10⁻¹⁶ Ω m² along a, 17.2 along b and 18.9 along c, with a harmonic mean of 17.2.", "The mean plasma frequency is 2.56 eV for the majority spin and 2.51 eV for the minority spin, which add in squares. In these sums the two spins have 0.48 and 0.41 states per eV and atom, with root-mean-square velocities of 3.79 and 4.03 × 10⁵ m/s. With one relaxation time, the current's spin polarisation is 2%, in favour of the majority spin.", "A check of the slopes at some points suggests that the interpolation makes the plasma frequency about 3% too low.", "The remaining notes are on the crystal's structure and ground state.", "The magnetic order is undecided, since the lowest states are too close to rank with confidence. DFT often gives a metal weak moments that the real one lacks, so this one's may not be real."]}, "run_times": {"this_property": ["r²SCAN single point with band energies, 34 runs (12 atoms, 270 k-points, spin-polarised): from 53 s (bands at 285 k-points) to 2.8 min (bands at 945 k-points) on 16 vCPUs (AMD EPYC), summing to 67 min.", "BoltzTraP2, band interpolation and Boltzmann transport, 5 runs (12 atoms, 18 bands): from 3 s (50 irreducible k-points) to 24 s (1,881 irreducible k-points) on 4 vCPUs (AMD EPYC), summing to 46 s.", "BoltzTraP2, band interpolation and Boltzmann transport, 2 runs (12 atoms, 18 bands): 1.8 min (5,484 irreducible k-points) and 16 min (15,120 irreducible k-points) on 32 vCPUs (Intel Xeon).", "Together these used 28 vCPU-hours."]}}